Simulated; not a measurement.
{"series": "Thermal ALD on CoSi₂(111) with SiH2I2", "what_changes": "the metal's precursor", "about": "These values are gathered from the members' own records, and the series may have further members that aren't given here. A pair of members is compared in the methods that have both. The methods disagree on it if two put it in opposite orders, each by more than any stated margin, and it's otherwise too close to tell if one is within that margin. Signs are counted likewise. A percentage is null where the mean size is within the margin. Agreement between methods doesn't show that they're right.", "quantities": [{"quantity": "the lowest temperature at which the film grows, limited or not, in K", "methods_and_checks": ["Our own mean-field simulations of thermal ALD on one face of the film, every 25 °C from 50 to 650 °C, with rate constants from plane-wave DFT: rev-vdW-DF2's structures and vibrations, and each functional's single points. Doses are 10 Pa of the precursor for 2 s and 100 Pa of each co-reactant for 10 s. optB88-vdW is close kin to rev-vdW-DF2, and RPBE has no dispersion, which can give a molecule a false barrier to landing. The model has only the film's own surface and buries free carbon only where a quantity says so, so it can miss the decomposition that ends a real window. It assumes that by-products never return, so that an uphill cycle can run, that a dose of Si or B limits itself, and that just one layer of a compound film can react in a cycle, and mixes freely. It also assumes that H and a co-reactant's own species don't crowd the precursor's, though in DFT's layers they do. Many windows rest on that, so a note gives rev-vdW-DF2's value with shared crowding where it differs. Each cycle has its own list of steps, whose choice can change a carbon-bearing precursor's growth hundreds of times, and decide whether there is any. A full layer can jam, since a step's products need their whole size in it, which can give a false lack of growth. Growth can be very sensitive to those sizes: making one residue 7% smaller cut one cycle's a hundredfold, and giving fragments that differ only in H their own sizes, in place of one, moved some onsets by over 200 K, in several functionals alike. Growth counts as the film's where it's near its composition, the precursor doesn't go on depositing with its residues, and no one foreign solid stays favoured, with over one atom a nm² of its foreign elements on the face, through all the doses (in unlimited growth, the precursor's) of the last cycle, or of most of the last ones where they swing. One usually is after some dose, so a real film may be impure. Growth doesn't count as self-limited where a longer dose of the precursor, or of a co-reactant with Al or Zn, was found to raise the deposit steeply, to several layers. All four functionals put every checked deposition from a halide, a carbonyl or RuO4 too far uphill, by about half of its enthalpy's mean size, so a lack of growth, or etching, may be false even where they agree. This model missed our pass mark against published processes (70% of each outcome right, and temperatures within 50 K, better than guessing their median and 75% in order). So did an earlier version, whose cases guided its changes. It ran at its own doses, on flat faces, and is fitted to no case, but wasn't built blind to any. Growth counted, self-limited or not, at any temperature that the paper tried, unless one foreign solid stayed favoured. The figures are rev-vdW-DF2's. Its new cases are too few for a pass. Of 6 processes that grew the metal, it grew it in 3, but all of those are just old cases with one more dose. In 6 that grew an oxide or a nitride, it grew no metal, but nothing else either. For 7 precursors, its temperatures of decomposition were a mean 219 K from the published ones (42% of the absolute temperature; +162 K with its sign), or 120 K (23%; +40 K) if their carbon can become graphite, against 85 K for guessing their median. Many of the published ones are only upper bounds, and one is disputed. On the old cases, which are no test of the changes, it grew the metal in 19 of the 24 that did (RPBE in 4, and rev-vdW-DF2 in 2 if every adsorbate crowds every other), and wrongly in 3 of the 11 that didn't. It was off by 78 K (16%; +58 K) in 18 lowest reported temperatures of growth, against 47 K for guessing, and by 267 K (50%; +255 K) in 8 of decomposition, or 126 K (24%; +37 K) with graphite, against 86 K. Temperatures outside 50 to 650 °C count as those ends, and without graphite 9 of the 15 precursors didn't decompose below 650 °C. Most of the processes that grew the metal burn the ligands of Ru, Rh or Ir, and none confirms the model's growth from a chloride, or of a silicide or an aluminide. The model also missed our pass mark on published processes for Co, Cu, Ni, Pt, W and four nitrides, with no silicide or aluminide among them. They were listed beforehand, but the model was then changed after runs on closely related cycles, and a few weren't calculated. In rev-vdW-DF2 it grew the metal in 13 of 15 that did (7 if every adsorbate crowds every other, and 4 in RPBE), though two of those were only a Cu precursor's own decomposition. The count stayed at 13 until more of nitrogen's steps were added, which made it 14, but that came after these results had been seen, so the gain is no test. It grew the metal in just 2 of 12 more that had been set aside as poorer tests. It grew a conducting nitride in 2 of 10 that did, and only from 450 °C. Of 28 that gave an oxide, another nitride or nothing, it wrongly grew the conductor in 11 (4 with that crowding), and nothing in 14. With O₂ or O₃ as the only co-reactant, all 12 processes of Co, Cu, Ni and W really gave oxides, but it gave the metal in 7. It was off by a mean 122 K (23% of the absolute temperature; +89 K with its sign) in 11 lowest reported temperatures of growth, most of all on the nitrides, against 79 K for guessing their median. In 11 temperatures of decomposition, many only bounds and none on Cu or Ni, it was off by 264 K (51%; +264 K), or 135 K (26%; +84 K) with graphite, against 66 K. Those figures count as 650 °C the 2 that didn't grow below that, and the 7 that didn't decompose (1 with graphite)."], "members": [{"member": "Co(CH2CHCH2)(CO)3", "note": "None up to 923 K in rev-vdW-DF2, r²SCAN+rVV10 and RPBE. With shared crowding, 823 K. How much of it would form wasn't calculated. Any metal from the precursor by itself grows at this compound face's rates, though it would soon cover the face, so such growth may be false. The precursor's carbon has no sink in the model's main runs, so any that stays shuts the face, and limits the growth by assumption. A lack of deposition by the precursor alone, or a window's upper end, is therefore no sign that it's stable. In the other limit, if its carbon can also become graphite with no barrier, which may be too easy, the precursor alone first goes on depositing at 250 °C in rev-vdW-DF2. Only bare C atoms and chains become graphite, so any other fragments can jam the face, and delay that by over 100 K.", "optB88-vdW": 898.0}, {"member": "Co(CO)3(NO)", "note": "None up to 923 K in rev-vdW-DF2, r²SCAN+rVV10, optB88-vdW and RPBE. The precursor's carbon has no sink in the model's main runs, so any that stays shuts the face, and limits the growth by assumption. A lack of deposition by the precursor alone, or a window's upper end, is therefore no sign that it's stable. In the other limit, if its carbon can also become graphite with no barrier, which may be too easy, the precursor alone still stops up to 650 °C in rev-vdW-DF2. Other residues, or fragments that don't reach bare C, can still shut the face, so that is no sign of stability either. Near or below the simulated amounts of N* and O*, DFT's layers rebuild the face or react, so their saturation is unsure, and a real face may go on reacting."}, {"member": "Co(EtCp)2", "note": "None up to 923 K in rev-vdW-DF2, r²SCAN+rVV10, optB88-vdW and RPBE. The cycles already deposit from 698 K in rev-vdW-DF2 (solid C), 798 K in r²SCAN+rVV10 (solid C) and 873 K in optB88-vdW (solid C), and only the favouring of that solid keeps this from counting. How much of it would form wasn't calculated. Any metal from the precursor by itself grows at this compound face's rates, though it would soon cover the face, so such growth may be false. The precursor's carbon has no sink in the model's main runs, so any that stays shuts the face, and limits the growth by assumption. A lack of deposition by the precursor alone, or a window's upper end, is therefore no sign that it's stable. In the other limit, if its carbon can also become graphite with no barrier, which may be too easy, the precursor alone first goes on depositing at 350 °C in rev-vdW-DF2. Only bare C atoms and chains become graphite, so any other fragments can jam the face, and delay that by over 100 K."}, {"member": "Co(Me-amd)2", "note": "None up to 923 K in rev-vdW-DF2, r²SCAN+rVV10, optB88-vdW and RPBE. Any metal from the precursor by itself grows at this compound face's rates, though it would soon cover the face, so such growth may be false. As the precursor lands, a ligand already lets go of much of its hold on the metal, so its binding includes that, and its first barriers aren't those of the whole molecule. Whether a search finds such a form is partly chance, and can make similar precursors' binding differ by over 2 eV. The precursor's carbon has no sink in the model's main runs, so any that stays shuts the face, and limits the growth by assumption. A lack of deposition by the precursor alone, or a window's upper end, is therefore no sign that it's stable. In the other limit, if its carbon can also become graphite with no barrier, which may be too easy, the precursor alone first goes on depositing at 250 °C in rev-vdW-DF2. Only bare C atoms and chains become graphite, so any other fragments can jam the face, and delay that by over 100 K. Each functional takes free Co(Me-amd)2 at its own lowest spin, with 1 unpaired electron in rev-vdW-DF2, but 3 in r²SCAN+rVV10. On the face they all began from rev-vdW-DF2's spin, so one that favours another may bind it too weakly, by up to several tenths of an eV."}, {"member": "Co(acac)2", "note": "None up to 923 K in rev-vdW-DF2, r²SCAN+rVV10, optB88-vdW and RPBE. The cycles already deposit from 748 K in rev-vdW-DF2 (solid SiO2), 873 K in r²SCAN+rVV10 (solid SiO2) and 798 K in optB88-vdW (solid SiO2), and only the favouring of that solid keeps this from counting. How much of it would form wasn't calculated. Any metal from the precursor by itself grows at this compound face's rates, though it would soon cover the face, so such growth may be false. The precursor's carbon has no sink in the model's main runs, so any that stays shuts the face, and limits the growth by assumption. A lack of deposition by the precursor alone, or a window's upper end, is therefore no sign that it's stable. In the other limit, if its carbon can also become graphite with no barrier, which may be too easy, the precursor alone still stops up to 650 °C in rev-vdW-DF2. Other residues, or fragments that don't reach bare C, can still shut the face, so that is no sign of stability either. Each functional takes free Co(acac)2 at its own lowest spin, with 1 unpaired electron in rev-vdW-DF2, but 3 in r²SCAN+rVV10. On the face they all began from rev-vdW-DF2's spin, so one that favours another may bind it too weakly, by up to several tenths of an eV. Near or below the simulated amounts of O*, DFT's layers rebuild the face or react, so their saturation is unsure, and a real face may go on reacting."}, {"member": "Co(acac)3", "note": "None up to 923 K in rev-vdW-DF2, r²SCAN+rVV10 and RPBE. The cycles already deposit from 798 K in optB88-vdW (solid SiO2), and only the favouring of that solid keeps this from counting. How much of it would form wasn't calculated. Any metal from the precursor by itself grows at this compound face's rates, though it would soon cover the face, so such growth may be false. The precursor's carbon has no sink in the model's main runs, so any that stays shuts the face, and limits the growth by assumption. A lack of deposition by the precursor alone, or a window's upper end, is therefore no sign that it's stable. In the other limit, if its carbon can also become graphite with no barrier, which may be too easy, the precursor alone still stops up to 650 °C in rev-vdW-DF2. Other residues, or fragments that don't reach bare C, can still shut the face, so that is no sign of stability either.", "optB88-vdW": 923.0}, {"member": "Co(iPr-amd)2", "note": "None up to 923 K in rev-vdW-DF2, r²SCAN+rVV10, optB88-vdW and RPBE. How much of it would form wasn't calculated. Any metal from the precursor by itself grows at this compound face's rates, though it would soon cover the face, so such growth may be false. As the precursor lands, a ligand already lets go of much of its hold on the metal, so its binding includes that, and its first barriers aren't those of the whole molecule. Whether a search finds such a form is partly chance, and can make similar precursors' binding differ by over 2 eV. The precursor's carbon has no sink in the model's main runs, so any that stays shuts the face, and limits the growth by assumption. A lack of deposition by the precursor alone, or a window's upper end, is therefore no sign that it's stable. In the other limit, if its carbon can also become graphite with no barrier, which may be too easy, the precursor alone first goes on depositing at 250 °C in rev-vdW-DF2. Only bare C atoms and chains become graphite, so any other fragments can jam the face, and delay that by over 100 K. Each functional takes free Co(iPr-amd)2 at its own lowest spin, with 1 unpaired electron in rev-vdW-DF2, but 3 in r²SCAN+rVV10 and 3 in RPBE. On the face they all began from rev-vdW-DF2's spin, so one that favours another may bind it too weakly, by up to several tenths of an eV. Growth counts as self-limited at 300 to 375 °C in rev-vdW-DF2; 325 to 350 °C in optB88-vdW, though it's unlimited at a lower temperature. Only thresholds tell the two apart, so it may still rise in step with the dose. Near or below the simulated amounts of N*, DFT's layers rebuild the face or react, so their saturation is unsure, and a real face may go on reacting."}, {"member": "Co(iPr-dad)2", "note": "None up to 923 K in rev-vdW-DF2, r²SCAN+rVV10, optB88-vdW and RPBE. The cycles already deposit from 823 K in optB88-vdW (solid Si3N4), and only the favouring of that solid keeps this from counting. How much of it would form wasn't calculated. Any metal from the precursor by itself grows at this compound face's rates, though it would soon cover the face, so such growth may be false. The precursor's carbon has no sink in the model's main runs, so any that stays shuts the face, and limits the growth by assumption. A lack of deposition by the precursor alone, or a window's upper end, is therefore no sign that it's stable. In the other limit, if its carbon can also become graphite with no barrier, which may be too easy, the precursor alone still stops up to 650 °C in rev-vdW-DF2. Other residues, or fragments that don't reach bare C, can still shut the face, so that is no sign of stability either."}, {"member": "Co(tmeda)Cl2", "note": "None up to 923 K in rev-vdW-DF2 and RPBE. How much of it would form wasn't calculated. Any metal from the precursor by itself grows at this compound face's rates, though it would soon cover the face, so such growth may be false. As the precursor lands, a ligand already lets go of much of its hold on the metal, so its binding includes that, and its first barriers aren't those of the whole molecule. Whether a search finds such a form is partly chance, and can make similar precursors' binding differ by over 2 eV. The precursor's carbon has no sink in the model's main runs, so any that stays shuts the face, and limits the growth by assumption. A lack of deposition by the precursor alone, or a window's upper end, is therefore no sign that it's stable. In the other limit, if its carbon can also become graphite with no barrier, which may be too easy, the precursor alone first goes on depositing at 450 °C in rev-vdW-DF2. Only bare C atoms and chains become graphite, so any other fragments can jam the face, and delay that by over 100 K. At 500 °C in optB88-vdW the cycles don't settle, but swing, and their mean is given. Such swings need the model's uniform layer, and may not be real. Near or below the simulated amounts of Cl*, DFT's layers rebuild the face or react, so their saturation is unsure, and a real face may go on reacting.", "optB88-vdW": 773.0}, {"member": "Co2(CO)8", "note": "None up to 923 K in rev-vdW-DF2, r²SCAN+rVV10, optB88-vdW and RPBE. How much of it would form wasn't calculated. Any metal from the precursor by itself grows at this compound face's rates, though it would soon cover the face, so such growth may be false. The precursor's carbon has no sink in the model's main runs, so any that stays shuts the face, and limits the growth by assumption. A lack of deposition by the precursor alone, or a window's upper end, is therefore no sign that it's stable. In the other limit, if its carbon can also become graphite with no barrier, which may be too easy, the precursor alone first goes on depositing at 275 °C in rev-vdW-DF2. Only bare C atoms and chains become graphite, so any other fragments can jam the face, and delay that by over 100 K."}, {"member": "CoCl2", "note": "None up to 923 K in rev-vdW-DF2 and RPBE. For this halide the functionals may err downhill. rev-vdW-DF2's enthalpy of 1/2 [CoCl2]2(g) → Co(s) + Cl2(g) at 25 °C is 0.99 eV, 40% under ωB97M-V's 1.66 (which uses the metal's measured sublimation), and optB88-vdW's is near it. So their growth, above all by the precursor alone, may be false or begin too cold. Any metal from the precursor by itself grows at this compound face's rates, though it would soon cover the face, so such growth may be false. In rev-vdW-DF2 CoCl2's dose is over 10,000 times its vapour pressure at 50 to 225 °C, so it would probably just condense there. The model doesn't let it, so any growth there may be false. Growth counts as self-limited at 500 °C in optB88-vdW, though it's unlimited at a lower temperature. Only thresholds tell the two apart, so it may still rise in step with the dose. Near or below the simulated amounts of Cl*, DFT's layers rebuild the face or react, so their saturation is unsure, and a real face may go on reacting.", "r²SCAN+rVV10": 898.0, "optB88-vdW": 773.0}, {"member": "CoCp(CO)2", "note": "None up to 923 K in rev-vdW-DF2, r²SCAN+rVV10, optB88-vdW and RPBE. How much of it would form wasn't calculated. Any metal from the precursor by itself grows at this compound face's rates, though it would soon cover the face, so such growth may be false. The precursor's carbon has no sink in the model's main runs, so any that stays shuts the face, and limits the growth by assumption. A lack of deposition by the precursor alone, or a window's upper end, is therefore no sign that it's stable. In the other limit, if its carbon can also become graphite with no barrier, which may be too easy, the precursor alone first goes on depositing at 375 °C in rev-vdW-DF2. Only bare C atoms and chains become graphite, so any other fragments can jam the face, and delay that by over 100 K. "}, {"member": "CoH(PF3)4", "note": "None up to 923 K in r²SCAN+rVV10 and RPBE. With shared crowding, none. Any metal from the precursor by itself grows at this compound face's rates, though it would soon cover the face, so such growth may be false. Growth counts as self-limited at 425 to 600 °C in optB88-vdW, though it's unlimited at a lower temperature. Only thresholds tell the two apart, so it may still rise in step with the dose.", "rev-vdW-DF2": 798.0, "optB88-vdW": 573.0}]}, {"quantity": "the lowest temperature at which the precursor by itself goes on depositing its metal, or a carbide, nitride, oxide or phosphide of it, in K", "methods_and_checks": ["Our own mean-field simulations of thermal ALD on one face of the film, every 25 °C from 50 to 650 °C, with rate constants from plane-wave DFT: rev-vdW-DF2's structures and vibrations, and each functional's single points. Doses are 10 Pa of the precursor for 2 s and 100 Pa of each co-reactant for 10 s. optB88-vdW is close kin to rev-vdW-DF2, and RPBE has no dispersion, which can give a molecule a false barrier to landing. The model has only the film's own surface and buries free carbon only where a quantity says so, so it can miss the decomposition that ends a real window. It assumes that by-products never return, so that an uphill cycle can run, that a dose of Si or B limits itself, and that just one layer of a compound film can react in a cycle, and mixes freely. It also assumes that H and a co-reactant's own species don't crowd the precursor's, though in DFT's layers they do. Many windows rest on that, so a note gives rev-vdW-DF2's value with shared crowding where it differs. Each cycle has its own list of steps, whose choice can change a carbon-bearing precursor's growth hundreds of times, and decide whether there is any. A full layer can jam, since a step's products need their whole size in it, which can give a false lack of growth. Growth can be very sensitive to those sizes: making one residue 7% smaller cut one cycle's a hundredfold, and giving fragments that differ only in H their own sizes, in place of one, moved some onsets by over 200 K, in several functionals alike. Growth counts as the film's where it's near its composition, the precursor doesn't go on depositing with its residues, and no one foreign solid stays favoured, with over one atom a nm² of its foreign elements on the face, through all the doses (in unlimited growth, the precursor's) of the last cycle, or of most of the last ones where they swing. One usually is after some dose, so a real film may be impure. Growth doesn't count as self-limited where a longer dose of the precursor, or of a co-reactant with Al or Zn, was found to raise the deposit steeply, to several layers. All four functionals put every checked deposition from a halide, a carbonyl or RuO4 too far uphill, by about half of its enthalpy's mean size, so a lack of growth, or etching, may be false even where they agree. This model missed our pass mark against published processes (70% of each outcome right, and temperatures within 50 K, better than guessing their median and 75% in order). So did an earlier version, whose cases guided its changes. It ran at its own doses, on flat faces, and is fitted to no case, but wasn't built blind to any. Growth counted, self-limited or not, at any temperature that the paper tried, unless one foreign solid stayed favoured. The figures are rev-vdW-DF2's. Its new cases are too few for a pass. Of 6 processes that grew the metal, it grew it in 3, but all of those are just old cases with one more dose. In 6 that grew an oxide or a nitride, it grew no metal, but nothing else either. For 7 precursors, its temperatures of decomposition were a mean 219 K from the published ones (42% of the absolute temperature; +162 K with its sign), or 120 K (23%; +40 K) if their carbon can become graphite, against 85 K for guessing their median. Many of the published ones are only upper bounds, and one is disputed. On the old cases, which are no test of the changes, it grew the metal in 19 of the 24 that did (RPBE in 4, and rev-vdW-DF2 in 2 if every adsorbate crowds every other), and wrongly in 3 of the 11 that didn't. It was off by 78 K (16%; +58 K) in 18 lowest reported temperatures of growth, against 47 K for guessing, and by 267 K (50%; +255 K) in 8 of decomposition, or 126 K (24%; +37 K) with graphite, against 86 K. Temperatures outside 50 to 650 °C count as those ends, and without graphite 9 of the 15 precursors didn't decompose below 650 °C. Most of the processes that grew the metal burn the ligands of Ru, Rh or Ir, and none confirms the model's growth from a chloride, or of a silicide or an aluminide. The model also missed our pass mark on published processes for Co, Cu, Ni, Pt, W and four nitrides, with no silicide or aluminide among them. They were listed beforehand, but the model was then changed after runs on closely related cycles, and a few weren't calculated. In rev-vdW-DF2 it grew the metal in 13 of 15 that did (7 if every adsorbate crowds every other, and 4 in RPBE), though two of those were only a Cu precursor's own decomposition. The count stayed at 13 until more of nitrogen's steps were added, which made it 14, but that came after these results had been seen, so the gain is no test. It grew the metal in just 2 of 12 more that had been set aside as poorer tests. It grew a conducting nitride in 2 of 10 that did, and only from 450 °C. Of 28 that gave an oxide, another nitride or nothing, it wrongly grew the conductor in 11 (4 with that crowding), and nothing in 14. With O₂ or O₃ as the only co-reactant, all 12 processes of Co, Cu, Ni and W really gave oxides, but it gave the metal in 7. It was off by a mean 122 K (23% of the absolute temperature; +89 K with its sign) in 11 lowest reported temperatures of growth, most of all on the nitrides, against 79 K for guessing their median. In 11 temperatures of decomposition, many only bounds and none on Cu or Ni, it was off by 264 K (51%; +264 K), or 135 K (26%; +84 K) with graphite, against 66 K. Those figures count as 650 °C the 2 that didn't grow below that, and the 7 that didn't decompose (1 with graphite)."], "members": [{"member": "Co(CH2CHCH2)(CO)3", "note": "No temperature can be given in RPBE. With shared crowding, 548 K. Any metal from the precursor by itself grows at this compound face's rates, though it would soon cover the face, so such growth may be false. The precursor's carbon has no sink in the model's main runs, so any that stays shuts the face, and limits the growth by assumption. A lack of deposition by the precursor alone, or a window's upper end, is therefore no sign that it's stable. In the other limit, if its carbon can also become graphite with no barrier, which may be too easy, the precursor alone first goes on depositing at 250 °C in rev-vdW-DF2. Only bare C atoms and chains become graphite, so any other fragments can jam the face, and delay that by over 100 K.", "r²SCAN+rVV10": 498.0, "optB88-vdW": 573.0}, {"member": "Co(CO)3(NO)", "note": "No temperature can be given in rev-vdW-DF2, r²SCAN+rVV10, optB88-vdW and RPBE. The precursor's carbon has no sink in the model's main runs, so any that stays shuts the face, and limits the growth by assumption. A lack of deposition by the precursor alone, or a window's upper end, is therefore no sign that it's stable. In the other limit, if its carbon can also become graphite with no barrier, which may be too easy, the precursor alone still stops up to 650 °C in rev-vdW-DF2. Other residues, or fragments that don't reach bare C, can still shut the face, so that is no sign of stability either. Near or below the simulated amounts of N* and O*, DFT's layers rebuild the face or react, so their saturation is unsure, and a real face may go on reacting."}, {"member": "Co(EtCp)2", "note": "No temperature can be given in RPBE. With shared crowding, 698 K. Any metal from the precursor by itself grows at this compound face's rates, though it would soon cover the face, so such growth may be false. The precursor's carbon has no sink in the model's main runs, so any that stays shuts the face, and limits the growth by assumption. A lack of deposition by the precursor alone, or a window's upper end, is therefore no sign that it's stable. In the other limit, if its carbon can also become graphite with no barrier, which may be too easy, the precursor alone first goes on depositing at 350 °C in rev-vdW-DF2. Only bare C atoms and chains become graphite, so any other fragments can jam the face, and delay that by over 100 K.", "r²SCAN+rVV10": 873.0, "optB88-vdW": 648.0}, {"member": "Co(Me-amd)2", "note": "With shared crowding, 573 K. Any metal from the precursor by itself grows at this compound face's rates, though it would soon cover the face, so such growth may be false. As the precursor lands, a ligand already lets go of much of its hold on the metal, so its binding includes that, and its first barriers aren't those of the whole molecule. Whether a search finds such a form is partly chance, and can make similar precursors' binding differ by over 2 eV. The precursor's carbon has no sink in the model's main runs, so any that stays shuts the face, and limits the growth by assumption. A lack of deposition by the precursor alone, or a window's upper end, is therefore no sign that it's stable. In the other limit, if its carbon can also become graphite with no barrier, which may be too easy, the precursor alone first goes on depositing at 250 °C in rev-vdW-DF2. Only bare C atoms and chains become graphite, so any other fragments can jam the face, and delay that by over 100 K. Each functional takes free Co(Me-amd)2 at its own lowest spin, with 1 unpaired electron in rev-vdW-DF2, but 3 in r²SCAN+rVV10. On the face they all began from rev-vdW-DF2's spin, so one that favours another may bind it too weakly, by up to several tenths of an eV.", "r²SCAN+rVV10": 448.0, "optB88-vdW": 548.0, "RPBE": 748.0}, {"member": "Co(acac)2", "note": "No temperature can be given in RPBE. With shared crowding, 773 K. Any metal from the precursor by itself grows at this compound face's rates, though it would soon cover the face, so such growth may be false. The precursor's carbon has no sink in the model's main runs, so any that stays shuts the face, and limits the growth by assumption. A lack of deposition by the precursor alone, or a window's upper end, is therefore no sign that it's stable. In the other limit, if its carbon can also become graphite with no barrier, which may be too easy, the precursor alone still stops up to 650 °C in rev-vdW-DF2. Other residues, or fragments that don't reach bare C, can still shut the face, so that is no sign of stability either. Each functional takes free Co(acac)2 at its own lowest spin, with 1 unpaired electron in rev-vdW-DF2, but 3 in r²SCAN+rVV10. On the face they all began from rev-vdW-DF2's spin, so one that favours another may bind it too weakly, by up to several tenths of an eV. Near or below the simulated amounts of O*, DFT's layers rebuild the face or react, so their saturation is unsure, and a real face may go on reacting.", "rev-vdW-DF2": 748.0, "r²SCAN+rVV10": 823.0, "optB88-vdW": 798.0}, {"member": "Co(acac)3", "note": "No temperature can be given in rev-vdW-DF2, r²SCAN+rVV10 and RPBE. Any metal from the precursor by itself grows at this compound face's rates, though it would soon cover the face, so such growth may be false. The precursor's carbon has no sink in the model's main runs, so any that stays shuts the face, and limits the growth by assumption. A lack of deposition by the precursor alone, or a window's upper end, is therefore no sign that it's stable. In the other limit, if its carbon can also become graphite with no barrier, which may be too easy, the precursor alone still stops up to 650 °C in rev-vdW-DF2. Other residues, or fragments that don't reach bare C, can still shut the face, so that is no sign of stability either.", "optB88-vdW": 798.0}, {"member": "Co(iPr-amd)2", "note": "No temperature can be given in RPBE. Any metal from the precursor by itself grows at this compound face's rates, though it would soon cover the face, so such growth may be false. As the precursor lands, a ligand already lets go of much of its hold on the metal, so its binding includes that, and its first barriers aren't those of the whole molecule. Whether a search finds such a form is partly chance, and can make similar precursors' binding differ by over 2 eV. The precursor's carbon has no sink in the model's main runs, so any that stays shuts the face, and limits the growth by assumption. A lack of deposition by the precursor alone, or a window's upper end, is therefore no sign that it's stable. In the other limit, if its carbon can also become graphite with no barrier, which may be too easy, the precursor alone first goes on depositing at 250 °C in rev-vdW-DF2. Only bare C atoms and chains become graphite, so any other fragments can jam the face, and delay that by over 100 K. Each functional takes free Co(iPr-amd)2 at its own lowest spin, with 1 unpaired electron in rev-vdW-DF2, but 3 in r²SCAN+rVV10 and 3 in RPBE. On the face they all began from rev-vdW-DF2's spin, so one that favours another may bind it too weakly, by up to several tenths of an eV. Near or below the simulated amounts of N*, DFT's layers rebuild the face or react, so their saturation is unsure, and a real face may go on reacting.", "optB88-vdW": 548.0}, {"member": "Co(iPr-dad)2", "note": "No temperature can be given in rev-vdW-DF2, r²SCAN+rVV10 and RPBE. Any metal from the precursor by itself grows at this compound face's rates, though it would soon cover the face, so such growth may be false. The precursor's carbon has no sink in the model's main runs, so any that stays shuts the face, and limits the growth by assumption. A lack of deposition by the precursor alone, or a window's upper end, is therefore no sign that it's stable. In the other limit, if its carbon can also become graphite with no barrier, which may be too easy, the precursor alone still stops up to 650 °C in rev-vdW-DF2. Other residues, or fragments that don't reach bare C, can still shut the face, so that is no sign of stability either."}, {"member": "Co(tmeda)Cl2", "note": "No temperature can be given in rev-vdW-DF2, optB88-vdW and RPBE. With shared crowding, 773 K. Any metal from the precursor by itself grows at this compound face's rates, though it would soon cover the face, so such growth may be false. As the precursor lands, a ligand already lets go of much of its hold on the metal, so its binding includes that, and its first barriers aren't those of the whole molecule. Whether a search finds such a form is partly chance, and can make similar precursors' binding differ by over 2 eV. The precursor's carbon has no sink in the model's main runs, so any that stays shuts the face, and limits the growth by assumption. A lack of deposition by the precursor alone, or a window's upper end, is therefore no sign that it's stable. In the other limit, if its carbon can also become graphite with no barrier, which may be too easy, the precursor alone first goes on depositing at 450 °C in rev-vdW-DF2. Only bare C atoms and chains become graphite, so any other fragments can jam the face, and delay that by over 100 K. Near or below the simulated amounts of Cl*, DFT's layers rebuild the face or react, so their saturation is unsure, and a real face may go on reacting.", "r²SCAN+rVV10": 748.0}, {"member": "Co2(CO)8", "note": "Any metal from the precursor by itself grows at this compound face's rates, though it would soon cover the face, so such growth may be false. The precursor's carbon has no sink in the model's main runs, so any that stays shuts the face, and limits the growth by assumption. A lack of deposition by the precursor alone, or a window's upper end, is therefore no sign that it's stable. In the other limit, if its carbon can also become graphite with no barrier, which may be too easy, the precursor alone first goes on depositing at 275 °C in rev-vdW-DF2. Only bare C atoms and chains become graphite, so any other fragments can jam the face, and delay that by over 100 K.", "rev-vdW-DF2": 548.0, "r²SCAN+rVV10": 473.0, "optB88-vdW": 548.0, "RPBE": 548.0}, {"member": "CoCl2", "note": "None up to 923 K in r²SCAN+rVV10 and RPBE. For this halide the functionals may err downhill. rev-vdW-DF2's enthalpy of 1/2 [CoCl2]2(g) → Co(s) + Cl2(g) at 25 °C is 0.99 eV, 40% under ωB97M-V's 1.66 (which uses the metal's measured sublimation), and optB88-vdW's is near it. So their growth, above all by the precursor alone, may be false or begin too cold. Any metal from the precursor by itself grows at this compound face's rates, though it would soon cover the face, so such growth may be false. In rev-vdW-DF2 CoCl2's dose is over 10,000 times its vapour pressure at 50 to 225 °C, so it would probably just condense there. The model doesn't let it, so any growth there may be false. Near or below the simulated amounts of Cl*, DFT's layers rebuild the face or react, so their saturation is unsure, and a real face may go on reacting."}, {"member": "CoCp(CO)2", "note": "No temperature can be given in RPBE. Any metal from the precursor by itself grows at this compound face's rates, though it would soon cover the face, so such growth may be false. The precursor's carbon has no sink in the model's main runs, so any that stays shuts the face, and limits the growth by assumption. A lack of deposition by the precursor alone, or a window's upper end, is therefore no sign that it's stable. In the other limit, if its carbon can also become graphite with no barrier, which may be too easy, the precursor alone first goes on depositing at 375 °C in rev-vdW-DF2. Only bare C atoms and chains become graphite, so any other fragments can jam the face, and delay that by over 100 K.", "rev-vdW-DF2": 823.0, "r²SCAN+rVV10": 798.0}, {"member": "CoH(PF3)4", "note": "None up to 923 K in r²SCAN+rVV10 and RPBE. With shared crowding, none. Any metal from the precursor by itself grows at this compound face's rates, though it would soon cover the face, so such growth may be false.", "rev-vdW-DF2": 873.0}]}, {"quantity": "the lowest temperature at which one dose of the precursor by itself leaves a C atom a nm² in broken ligands, in K", "methods_and_checks": ["Our own mean-field simulations of thermal ALD on one face of the film, every 25 °C from 50 to 650 °C, with rate constants from plane-wave DFT: rev-vdW-DF2's structures and vibrations, and each functional's single points. Doses are 10 Pa of the precursor for 2 s and 100 Pa of each co-reactant for 10 s. optB88-vdW is close kin to rev-vdW-DF2, and RPBE has no dispersion, which can give a molecule a false barrier to landing. The model has only the film's own surface and buries free carbon only where a quantity says so, so it can miss the decomposition that ends a real window. It assumes that by-products never return, so that an uphill cycle can run, that a dose of Si or B limits itself, and that just one layer of a compound film can react in a cycle, and mixes freely. It also assumes that H and a co-reactant's own species don't crowd the precursor's, though in DFT's layers they do. Many windows rest on that, so a note gives rev-vdW-DF2's value with shared crowding where it differs. Each cycle has its own list of steps, whose choice can change a carbon-bearing precursor's growth hundreds of times, and decide whether there is any. A full layer can jam, since a step's products need their whole size in it, which can give a false lack of growth. Growth can be very sensitive to those sizes: making one residue 7% smaller cut one cycle's a hundredfold, and giving fragments that differ only in H their own sizes, in place of one, moved some onsets by over 200 K, in several functionals alike. Growth counts as the film's where it's near its composition, the precursor doesn't go on depositing with its residues, and no one foreign solid stays favoured, with over one atom a nm² of its foreign elements on the face, through all the doses (in unlimited growth, the precursor's) of the last cycle, or of most of the last ones where they swing. One usually is after some dose, so a real film may be impure. Growth doesn't count as self-limited where a longer dose of the precursor, or of a co-reactant with Al or Zn, was found to raise the deposit steeply, to several layers. All four functionals put every checked deposition from a halide, a carbonyl or RuO4 too far uphill, by about half of its enthalpy's mean size, so a lack of growth, or etching, may be false even where they agree. This model missed our pass mark against published processes (70% of each outcome right, and temperatures within 50 K, better than guessing their median and 75% in order). So did an earlier version, whose cases guided its changes. It ran at its own doses, on flat faces, and is fitted to no case, but wasn't built blind to any. Growth counted, self-limited or not, at any temperature that the paper tried, unless one foreign solid stayed favoured. The figures are rev-vdW-DF2's. Its new cases are too few for a pass. Of 6 processes that grew the metal, it grew it in 3, but all of those are just old cases with one more dose. In 6 that grew an oxide or a nitride, it grew no metal, but nothing else either. For 7 precursors, its temperatures of decomposition were a mean 219 K from the published ones (42% of the absolute temperature; +162 K with its sign), or 120 K (23%; +40 K) if their carbon can become graphite, against 85 K for guessing their median. Many of the published ones are only upper bounds, and one is disputed. On the old cases, which are no test of the changes, it grew the metal in 19 of the 24 that did (RPBE in 4, and rev-vdW-DF2 in 2 if every adsorbate crowds every other), and wrongly in 3 of the 11 that didn't. It was off by 78 K (16%; +58 K) in 18 lowest reported temperatures of growth, against 47 K for guessing, and by 267 K (50%; +255 K) in 8 of decomposition, or 126 K (24%; +37 K) with graphite, against 86 K. Temperatures outside 50 to 650 °C count as those ends, and without graphite 9 of the 15 precursors didn't decompose below 650 °C. Most of the processes that grew the metal burn the ligands of Ru, Rh or Ir, and none confirms the model's growth from a chloride, or of a silicide or an aluminide. The model also missed our pass mark on published processes for Co, Cu, Ni, Pt, W and four nitrides, with no silicide or aluminide among them. They were listed beforehand, but the model was then changed after runs on closely related cycles, and a few weren't calculated. In rev-vdW-DF2 it grew the metal in 13 of 15 that did (7 if every adsorbate crowds every other, and 4 in RPBE), though two of those were only a Cu precursor's own decomposition. The count stayed at 13 until more of nitrogen's steps were added, which made it 14, but that came after these results had been seen, so the gain is no test. It grew the metal in just 2 of 12 more that had been set aside as poorer tests. It grew a conducting nitride in 2 of 10 that did, and only from 450 °C. Of 28 that gave an oxide, another nitride or nothing, it wrongly grew the conductor in 11 (4 with that crowding), and nothing in 14. With O₂ or O₃ as the only co-reactant, all 12 processes of Co, Cu, Ni and W really gave oxides, but it gave the metal in 7. It was off by a mean 122 K (23% of the absolute temperature; +89 K with its sign) in 11 lowest reported temperatures of growth, most of all on the nitrides, against 79 K for guessing their median. In 11 temperatures of decomposition, many only bounds and none on Cu or Ni, it was off by 264 K (51%; +264 K), or 135 K (26%; +84 K) with graphite, against 66 K. Those figures count as 650 °C the 2 that didn't grow below that, and the 7 that didn't decompose (1 with graphite)."], "members": [{"member": "Co(CH2CHCH2)(CO)3", "note": "None up to 923 K in RPBE. Perhaps lower in rev-vdW-DF2, r²SCAN+rVV10 and optB88-vdW. Any metal from the precursor by itself grows at this compound face's rates, though it would soon cover the face, so such growth may be false. The precursor's carbon has no sink in the model's main runs, so any that stays shuts the face, and limits the growth by assumption. A lack of deposition by the precursor alone, or a window's upper end, is therefore no sign that it's stable. In the other limit, if its carbon can also become graphite with no barrier, which may be too easy, the precursor alone first goes on depositing at 250 °C in rev-vdW-DF2. Only bare C atoms and chains become graphite, so any other fragments can jam the face, and delay that by over 100 K.", "rev-vdW-DF2": 323.0, "r²SCAN+rVV10": 323.0, "optB88-vdW": 323.0}, {"member": "Co(CO)3(NO)", "note": "None up to 923 K in rev-vdW-DF2, r²SCAN+rVV10, optB88-vdW and RPBE. The precursor's carbon has no sink in the model's main runs, so any that stays shuts the face, and limits the growth by assumption. A lack of deposition by the precursor alone, or a window's upper end, is therefore no sign that it's stable. In the other limit, if its carbon can also become graphite with no barrier, which may be too easy, the precursor alone still stops up to 650 °C in rev-vdW-DF2. Other residues, or fragments that don't reach bare C, can still shut the face, so that is no sign of stability either. Near or below the simulated amounts of N* and O*, DFT's layers rebuild the face or react, so their saturation is unsure, and a real face may go on reacting."}, {"member": "Co(EtCp)2", "note": "None up to 923 K in RPBE. Any metal from the precursor by itself grows at this compound face's rates, though it would soon cover the face, so such growth may be false. The precursor's carbon has no sink in the model's main runs, so any that stays shuts the face, and limits the growth by assumption. A lack of deposition by the precursor alone, or a window's upper end, is therefore no sign that it's stable. In the other limit, if its carbon can also become graphite with no barrier, which may be too easy, the precursor alone first goes on depositing at 350 °C in rev-vdW-DF2. Only bare C atoms and chains become graphite, so any other fragments can jam the face, and delay that by over 100 K.", "rev-vdW-DF2": 398.0, "r²SCAN+rVV10": 423.0, "optB88-vdW": 423.0}, {"member": "Co(Me-amd)2", "note": "Perhaps lower in rev-vdW-DF2, r²SCAN+rVV10, optB88-vdW and RPBE. With shared crowding, 398 K. Any metal from the precursor by itself grows at this compound face's rates, though it would soon cover the face, so such growth may be false. As the precursor lands, a ligand already lets go of much of its hold on the metal, so its binding includes that, and its first barriers aren't those of the whole molecule. Whether a search finds such a form is partly chance, and can make similar precursors' binding differ by over 2 eV. The precursor's carbon has no sink in the model's main runs, so any that stays shuts the face, and limits the growth by assumption. A lack of deposition by the precursor alone, or a window's upper end, is therefore no sign that it's stable. In the other limit, if its carbon can also become graphite with no barrier, which may be too easy, the precursor alone first goes on depositing at 250 °C in rev-vdW-DF2. Only bare C atoms and chains become graphite, so any other fragments can jam the face, and delay that by over 100 K. Each functional takes free Co(Me-amd)2 at its own lowest spin, with 1 unpaired electron in rev-vdW-DF2, but 3 in r²SCAN+rVV10. On the face they all began from rev-vdW-DF2's spin, so one that favours another may bind it too weakly, by up to several tenths of an eV.", "rev-vdW-DF2": 323.0, "r²SCAN+rVV10": 323.0, "optB88-vdW": 323.0, "RPBE": 323.0}, {"member": "Co(acac)2", "note": "None up to 923 K in RPBE. Perhaps lower in rev-vdW-DF2, r²SCAN+rVV10 and optB88-vdW. Any metal from the precursor by itself grows at this compound face's rates, though it would soon cover the face, so such growth may be false. The precursor's carbon has no sink in the model's main runs, so any that stays shuts the face, and limits the growth by assumption. A lack of deposition by the precursor alone, or a window's upper end, is therefore no sign that it's stable. In the other limit, if its carbon can also become graphite with no barrier, which may be too easy, the precursor alone still stops up to 650 °C in rev-vdW-DF2. Other residues, or fragments that don't reach bare C, can still shut the face, so that is no sign of stability either. Each functional takes free Co(acac)2 at its own lowest spin, with 1 unpaired electron in rev-vdW-DF2, but 3 in r²SCAN+rVV10. On the face they all began from rev-vdW-DF2's spin, so one that favours another may bind it too weakly, by up to several tenths of an eV. Near or below the simulated amounts of O*, DFT's layers rebuild the face or react, so their saturation is unsure, and a real face may go on reacting.", "rev-vdW-DF2": 323.0, "r²SCAN+rVV10": 323.0, "optB88-vdW": 323.0}, {"member": "Co(acac)3", "note": "None up to 923 K in RPBE. Perhaps lower in rev-vdW-DF2, r²SCAN+rVV10 and optB88-vdW. Any metal from the precursor by itself grows at this compound face's rates, though it would soon cover the face, so such growth may be false. The precursor's carbon has no sink in the model's main runs, so any that stays shuts the face, and limits the growth by assumption. A lack of deposition by the precursor alone, or a window's upper end, is therefore no sign that it's stable. In the other limit, if its carbon can also become graphite with no barrier, which may be too easy, the precursor alone still stops up to 650 °C in rev-vdW-DF2. Other residues, or fragments that don't reach bare C, can still shut the face, so that is no sign of stability either.", "rev-vdW-DF2": 323.0, "r²SCAN+rVV10": 323.0, "optB88-vdW": 323.0}, {"member": "Co(iPr-amd)2", "note": "None up to 923 K in RPBE. Perhaps lower in rev-vdW-DF2, r²SCAN+rVV10 and optB88-vdW. Any metal from the precursor by itself grows at this compound face's rates, though it would soon cover the face, so such growth may be false. As the precursor lands, a ligand already lets go of much of its hold on the metal, so its binding includes that, and its first barriers aren't those of the whole molecule. Whether a search finds such a form is partly chance, and can make similar precursors' binding differ by over 2 eV. The precursor's carbon has no sink in the model's main runs, so any that stays shuts the face, and limits the growth by assumption. A lack of deposition by the precursor alone, or a window's upper end, is therefore no sign that it's stable. In the other limit, if its carbon can also become graphite with no barrier, which may be too easy, the precursor alone first goes on depositing at 250 °C in rev-vdW-DF2. Only bare C atoms and chains become graphite, so any other fragments can jam the face, and delay that by over 100 K. Each functional takes free Co(iPr-amd)2 at its own lowest spin, with 1 unpaired electron in rev-vdW-DF2, but 3 in r²SCAN+rVV10 and 3 in RPBE. On the face they all began from rev-vdW-DF2's spin, so one that favours another may bind it too weakly, by up to several tenths of an eV. Near or below the simulated amounts of N*, DFT's layers rebuild the face or react, so their saturation is unsure, and a real face may go on reacting.", "rev-vdW-DF2": 323.0, "r²SCAN+rVV10": 323.0, "optB88-vdW": 323.0}, {"member": "Co(iPr-dad)2", "note": "None up to 923 K in RPBE. Perhaps lower in rev-vdW-DF2, r²SCAN+rVV10 and optB88-vdW. Any metal from the precursor by itself grows at this compound face's rates, though it would soon cover the face, so such growth may be false. The precursor's carbon has no sink in the model's main runs, so any that stays shuts the face, and limits the growth by assumption. A lack of deposition by the precursor alone, or a window's upper end, is therefore no sign that it's stable. In the other limit, if its carbon can also become graphite with no barrier, which may be too easy, the precursor alone still stops up to 650 °C in rev-vdW-DF2. Other residues, or fragments that don't reach bare C, can still shut the face, so that is no sign of stability either.", "rev-vdW-DF2": 323.0, "r²SCAN+rVV10": 323.0, "optB88-vdW": 323.0}, {"member": "Co(tmeda)Cl2", "note": "None up to 923 K in r²SCAN+rVV10 and RPBE. With shared crowding, 773 K. Any metal from the precursor by itself grows at this compound face's rates, though it would soon cover the face, so such growth may be false. As the precursor lands, a ligand already lets go of much of its hold on the metal, so its binding includes that, and its first barriers aren't those of the whole molecule. Whether a search finds such a form is partly chance, and can make similar precursors' binding differ by over 2 eV. The precursor's carbon has no sink in the model's main runs, so any that stays shuts the face, and limits the growth by assumption. A lack of deposition by the precursor alone, or a window's upper end, is therefore no sign that it's stable. In the other limit, if its carbon can also become graphite with no barrier, which may be too easy, the precursor alone first goes on depositing at 450 °C in rev-vdW-DF2. Only bare C atoms and chains become graphite, so any other fragments can jam the face, and delay that by over 100 K. Near or below the simulated amounts of Cl*, DFT's layers rebuild the face or react, so their saturation is unsure, and a real face may go on reacting.", "rev-vdW-DF2": 748.0, "optB88-vdW": 823.0}, {"member": "Co2(CO)8", "note": "None up to 923 K in rev-vdW-DF2, r²SCAN+rVV10, optB88-vdW and RPBE. Any metal from the precursor by itself grows at this compound face's rates, though it would soon cover the face, so such growth may be false. The precursor's carbon has no sink in the model's main runs, so any that stays shuts the face, and limits the growth by assumption. A lack of deposition by the precursor alone, or a window's upper end, is therefore no sign that it's stable. In the other limit, if its carbon can also become graphite with no barrier, which may be too easy, the precursor alone first goes on depositing at 275 °C in rev-vdW-DF2. Only bare C atoms and chains become graphite, so any other fragments can jam the face, and delay that by over 100 K."}, {"member": "CoCp(CO)2", "note": "None up to 923 K in RPBE. Perhaps lower in rev-vdW-DF2, r²SCAN+rVV10 and optB88-vdW. Any metal from the precursor by itself grows at this compound face's rates, though it would soon cover the face, so such growth may be false. The precursor's carbon has no sink in the model's main runs, so any that stays shuts the face, and limits the growth by assumption. A lack of deposition by the precursor alone, or a window's upper end, is therefore no sign that it's stable. In the other limit, if its carbon can also become graphite with no barrier, which may be too easy, the precursor alone first goes on depositing at 375 °C in rev-vdW-DF2. Only bare C atoms and chains become graphite, so any other fragments can jam the face, and delay that by over 100 K.", "rev-vdW-DF2": 323.0, "r²SCAN+rVV10": 323.0, "optB88-vdW": 323.0}], "agreement": {"margin": 25.0, "all methods but RPBE": {"on_each_member's_sign": {"agree": 9, "disagree": 0}, "on_each_pair's_order": {"agree": 15, "disagree": 0, "too_close_to_tell": 21}}, "all methods": {"on_each_member's_sign": {"agree": 9, "disagree": 0}, "on_each_pair's_order": {"agree": 15, "disagree": 0, "too_close_to_tell": 21}}, "optB88-vdW against rev-vdW-DF2": {"on_each_member's_sign": {"agree": 9, "disagree": 0}, "on_each_pair's_order": {"agree": 15, "disagree": 0, "too_close_to_tell": 21}, "mean_difference": 11.1, "mean_absolute_difference_as_percent_of_the_mean_size": 2.9, "mean_absolute_difference_in_changes_between_members_as_percent_of_their_mean_size": 19.5}, "r²SCAN+rVV10 against rev-vdW-DF2": {"on_each_member's_sign": {"agree": 8, "disagree": 0}, "on_each_pair's_order": {"agree": 7, "disagree": 0, "too_close_to_tell": 21}, "mean_difference": 3.12, "mean_absolute_difference_as_percent_of_the_mean_size": 0.9, "mean_absolute_difference_in_changes_between_members_as_percent_of_their_mean_size": null}}}, {"quantity": "the lowest temperature at which the precursor by itself goes on depositing if its carbon can also become graphite with no barrier, in K", "methods_and_checks": ["Our own mean-field simulations of thermal ALD on one face of the film, every 25 °C from 50 to 650 °C, with rate constants from plane-wave DFT: rev-vdW-DF2's structures and vibrations, and each functional's single points. Doses are 10 Pa of the precursor for 2 s and 100 Pa of each co-reactant for 10 s. optB88-vdW is close kin to rev-vdW-DF2, and RPBE has no dispersion, which can give a molecule a false barrier to landing. The model has only the film's own surface and buries free carbon only where a quantity says so, so it can miss the decomposition that ends a real window. It assumes that by-products never return, so that an uphill cycle can run, that a dose of Si or B limits itself, and that just one layer of a compound film can react in a cycle, and mixes freely. It also assumes that H and a co-reactant's own species don't crowd the precursor's, though in DFT's layers they do. Many windows rest on that, so a note gives rev-vdW-DF2's value with shared crowding where it differs. Each cycle has its own list of steps, whose choice can change a carbon-bearing precursor's growth hundreds of times, and decide whether there is any. A full layer can jam, since a step's products need their whole size in it, which can give a false lack of growth. Growth can be very sensitive to those sizes: making one residue 7% smaller cut one cycle's a hundredfold, and giving fragments that differ only in H their own sizes, in place of one, moved some onsets by over 200 K, in several functionals alike. Growth counts as the film's where it's near its composition, the precursor doesn't go on depositing with its residues, and no one foreign solid stays favoured, with over one atom a nm² of its foreign elements on the face, through all the doses (in unlimited growth, the precursor's) of the last cycle, or of most of the last ones where they swing. One usually is after some dose, so a real film may be impure. Growth doesn't count as self-limited where a longer dose of the precursor, or of a co-reactant with Al or Zn, was found to raise the deposit steeply, to several layers. All four functionals put every checked deposition from a halide, a carbonyl or RuO4 too far uphill, by about half of its enthalpy's mean size, so a lack of growth, or etching, may be false even where they agree. This model missed our pass mark against published processes (70% of each outcome right, and temperatures within 50 K, better than guessing their median and 75% in order). So did an earlier version, whose cases guided its changes. It ran at its own doses, on flat faces, and is fitted to no case, but wasn't built blind to any. Growth counted, self-limited or not, at any temperature that the paper tried, unless one foreign solid stayed favoured. The figures are rev-vdW-DF2's. Its new cases are too few for a pass. Of 6 processes that grew the metal, it grew it in 3, but all of those are just old cases with one more dose. In 6 that grew an oxide or a nitride, it grew no metal, but nothing else either. For 7 precursors, its temperatures of decomposition were a mean 219 K from the published ones (42% of the absolute temperature; +162 K with its sign), or 120 K (23%; +40 K) if their carbon can become graphite, against 85 K for guessing their median. Many of the published ones are only upper bounds, and one is disputed. On the old cases, which are no test of the changes, it grew the metal in 19 of the 24 that did (RPBE in 4, and rev-vdW-DF2 in 2 if every adsorbate crowds every other), and wrongly in 3 of the 11 that didn't. It was off by 78 K (16%; +58 K) in 18 lowest reported temperatures of growth, against 47 K for guessing, and by 267 K (50%; +255 K) in 8 of decomposition, or 126 K (24%; +37 K) with graphite, against 86 K. Temperatures outside 50 to 650 °C count as those ends, and without graphite 9 of the 15 precursors didn't decompose below 650 °C. Most of the processes that grew the metal burn the ligands of Ru, Rh or Ir, and none confirms the model's growth from a chloride, or of a silicide or an aluminide. The model also missed our pass mark on published processes for Co, Cu, Ni, Pt, W and four nitrides, with no silicide or aluminide among them. They were listed beforehand, but the model was then changed after runs on closely related cycles, and a few weren't calculated. In rev-vdW-DF2 it grew the metal in 13 of 15 that did (7 if every adsorbate crowds every other, and 4 in RPBE), though two of those were only a Cu precursor's own decomposition. The count stayed at 13 until more of nitrogen's steps were added, which made it 14, but that came after these results had been seen, so the gain is no test. It grew the metal in just 2 of 12 more that had been set aside as poorer tests. It grew a conducting nitride in 2 of 10 that did, and only from 450 °C. Of 28 that gave an oxide, another nitride or nothing, it wrongly grew the conductor in 11 (4 with that crowding), and nothing in 14. With O₂ or O₃ as the only co-reactant, all 12 processes of Co, Cu, Ni and W really gave oxides, but it gave the metal in 7. It was off by a mean 122 K (23% of the absolute temperature; +89 K with its sign) in 11 lowest reported temperatures of growth, most of all on the nitrides, against 79 K for guessing their median. In 11 temperatures of decomposition, many only bounds and none on Cu or Ni, it was off by 264 K (51%; +264 K), or 135 K (26%; +84 K) with graphite, against 66 K. Those figures count as 650 °C the 2 that didn't grow below that, and the 7 that didn't decompose (1 with graphite)."], "members": [{"member": "Co(CH2CHCH2)(CO)3", "note": "No temperature can be given in RPBE. With shared crowding, 548 K. Any metal from the precursor by itself grows at this compound face's rates, though it would soon cover the face, so such growth may be false. The precursor's carbon has no sink in the model's main runs, so any that stays shuts the face, and limits the growth by assumption. A lack of deposition by the precursor alone, or a window's upper end, is therefore no sign that it's stable. In the other limit, if its carbon can also become graphite with no barrier, which may be too easy, the precursor alone first goes on depositing at 250 °C in rev-vdW-DF2. Only bare C atoms and chains become graphite, so any other fragments can jam the face, and delay that by over 100 K.", "r²SCAN+rVV10": 498.0, "optB88-vdW": 573.0}, {"member": "Co(CO)3(NO)", "note": "No temperature can be given in rev-vdW-DF2, r²SCAN+rVV10, optB88-vdW and RPBE. The precursor's carbon has no sink in the model's main runs, so any that stays shuts the face, and limits the growth by assumption. A lack of deposition by the precursor alone, or a window's upper end, is therefore no sign that it's stable. In the other limit, if its carbon can also become graphite with no barrier, which may be too easy, the precursor alone still stops up to 650 °C in rev-vdW-DF2. Other residues, or fragments that don't reach bare C, can still shut the face, so that is no sign of stability either. Near or below the simulated amounts of N* and O*, DFT's layers rebuild the face or react, so their saturation is unsure, and a real face may go on reacting."}, {"member": "Co(EtCp)2", "note": "No temperature can be given in RPBE. With shared crowding, none. Any metal from the precursor by itself grows at this compound face's rates, though it would soon cover the face, so such growth may be false. The precursor's carbon has no sink in the model's main runs, so any that stays shuts the face, and limits the growth by assumption. A lack of deposition by the precursor alone, or a window's upper end, is therefore no sign that it's stable. In the other limit, if its carbon can also become graphite with no barrier, which may be too easy, the precursor alone first goes on depositing at 350 °C in rev-vdW-DF2. Only bare C atoms and chains become graphite, so any other fragments can jam the face, and delay that by over 100 K.", "optB88-vdW": 573.0}, {"member": "Co(Me-amd)2", "note": "With shared crowding, 573 K. Any metal from the precursor by itself grows at this compound face's rates, though it would soon cover the face, so such growth may be false. As the precursor lands, a ligand already lets go of much of its hold on the metal, so its binding includes that, and its first barriers aren't those of the whole molecule. Whether a search finds such a form is partly chance, and can make similar precursors' binding differ by over 2 eV. The precursor's carbon has no sink in the model's main runs, so any that stays shuts the face, and limits the growth by assumption. A lack of deposition by the precursor alone, or a window's upper end, is therefore no sign that it's stable. In the other limit, if its carbon can also become graphite with no barrier, which may be too easy, the precursor alone first goes on depositing at 250 °C in rev-vdW-DF2. Only bare C atoms and chains become graphite, so any other fragments can jam the face, and delay that by over 100 K. Each functional takes free Co(Me-amd)2 at its own lowest spin, with 1 unpaired electron in rev-vdW-DF2, but 3 in r²SCAN+rVV10. On the face they all began from rev-vdW-DF2's spin, so one that favours another may bind it too weakly, by up to several tenths of an eV.", "r²SCAN+rVV10": 448.0, "optB88-vdW": 548.0, "RPBE": 748.0}, {"member": "Co(acac)2", "note": "No temperature can be given in rev-vdW-DF2, r²SCAN+rVV10, optB88-vdW and RPBE. With shared crowding, 798 K. Any metal from the precursor by itself grows at this compound face's rates, though it would soon cover the face, so such growth may be false. The precursor's carbon has no sink in the model's main runs, so any that stays shuts the face, and limits the growth by assumption. A lack of deposition by the precursor alone, or a window's upper end, is therefore no sign that it's stable. In the other limit, if its carbon can also become graphite with no barrier, which may be too easy, the precursor alone still stops up to 650 °C in rev-vdW-DF2. Other residues, or fragments that don't reach bare C, can still shut the face, so that is no sign of stability either. Each functional takes free Co(acac)2 at its own lowest spin, with 1 unpaired electron in rev-vdW-DF2, but 3 in r²SCAN+rVV10. On the face they all began from rev-vdW-DF2's spin, so one that favours another may bind it too weakly, by up to several tenths of an eV. Near or below the simulated amounts of O*, DFT's layers rebuild the face or react, so their saturation is unsure, and a real face may go on reacting."}, {"member": "Co(acac)3", "note": "No temperature can be given in rev-vdW-DF2, r²SCAN+rVV10, optB88-vdW and RPBE. Any metal from the precursor by itself grows at this compound face's rates, though it would soon cover the face, so such growth may be false. The precursor's carbon has no sink in the model's main runs, so any that stays shuts the face, and limits the growth by assumption. A lack of deposition by the precursor alone, or a window's upper end, is therefore no sign that it's stable. In the other limit, if its carbon can also become graphite with no barrier, which may be too easy, the precursor alone still stops up to 650 °C in rev-vdW-DF2. Other residues, or fragments that don't reach bare C, can still shut the face, so that is no sign of stability either."}, {"member": "Co(iPr-amd)2", "note": "No temperature can be given in RPBE. Any metal from the precursor by itself grows at this compound face's rates, though it would soon cover the face, so such growth may be false. As the precursor lands, a ligand already lets go of much of its hold on the metal, so its binding includes that, and its first barriers aren't those of the whole molecule. Whether a search finds such a form is partly chance, and can make similar precursors' binding differ by over 2 eV. The precursor's carbon has no sink in the model's main runs, so any that stays shuts the face, and limits the growth by assumption. A lack of deposition by the precursor alone, or a window's upper end, is therefore no sign that it's stable. In the other limit, if its carbon can also become graphite with no barrier, which may be too easy, the precursor alone first goes on depositing at 250 °C in rev-vdW-DF2. Only bare C atoms and chains become graphite, so any other fragments can jam the face, and delay that by over 100 K. Each functional takes free Co(iPr-amd)2 at its own lowest spin, with 1 unpaired electron in rev-vdW-DF2, but 3 in r²SCAN+rVV10 and 3 in RPBE. On the face they all began from rev-vdW-DF2's spin, so one that favours another may bind it too weakly, by up to several tenths of an eV. Near or below the simulated amounts of N*, DFT's layers rebuild the face or react, so their saturation is unsure, and a real face may go on reacting.", "optB88-vdW": 548.0}, {"member": "Co(iPr-dad)2", "note": "No temperature can be given in rev-vdW-DF2, r²SCAN+rVV10 and RPBE. Any metal from the precursor by itself grows at this compound face's rates, though it would soon cover the face, so such growth may be false. The precursor's carbon has no sink in the model's main runs, so any that stays shuts the face, and limits the growth by assumption. A lack of deposition by the precursor alone, or a window's upper end, is therefore no sign that it's stable. In the other limit, if its carbon can also become graphite with no barrier, which may be too easy, the precursor alone still stops up to 650 °C in rev-vdW-DF2. Other residues, or fragments that don't reach bare C, can still shut the face, so that is no sign of stability either.", "optB88-vdW": 873.0}, {"member": "Co(tmeda)Cl2", "note": "Any metal from the precursor by itself grows at this compound face's rates, though it would soon cover the face, so such growth may be false. As the precursor lands, a ligand already lets go of much of its hold on the metal, so its binding includes that, and its first barriers aren't those of the whole molecule. Whether a search finds such a form is partly chance, and can make similar precursors' binding differ by over 2 eV. The precursor's carbon has no sink in the model's main runs, so any that stays shuts the face, and limits the growth by assumption. A lack of deposition by the precursor alone, or a window's upper end, is therefore no sign that it's stable. In the other limit, if its carbon can also become graphite with no barrier, which may be too easy, the precursor alone first goes on depositing at 450 °C in rev-vdW-DF2. Only bare C atoms and chains become graphite, so any other fragments can jam the face, and delay that by over 100 K. Near or below the simulated amounts of Cl*, DFT's layers rebuild the face or react, so their saturation is unsure, and a real face may go on reacting.", "r²SCAN+rVV10": 748.0, "optB88-vdW": 773.0, "RPBE": 798.0}, {"member": "Co2(CO)8", "note": "Any metal from the precursor by itself grows at this compound face's rates, though it would soon cover the face, so such growth may be false. The precursor's carbon has no sink in the model's main runs, so any that stays shuts the face, and limits the growth by assumption. A lack of deposition by the precursor alone, or a window's upper end, is therefore no sign that it's stable. In the other limit, if its carbon can also become graphite with no barrier, which may be too easy, the precursor alone first goes on depositing at 275 °C in rev-vdW-DF2. Only bare C atoms and chains become graphite, so any other fragments can jam the face, and delay that by over 100 K.", "rev-vdW-DF2": 548.0, "r²SCAN+rVV10": 473.0, "optB88-vdW": 548.0, "RPBE": 548.0}, {"member": "CoCp(CO)2", "note": "No temperature can be given in RPBE. With shared crowding, 673 K. Any metal from the precursor by itself grows at this compound face's rates, though it would soon cover the face, so such growth may be false. The precursor's carbon has no sink in the model's main runs, so any that stays shuts the face, and limits the growth by assumption. A lack of deposition by the precursor alone, or a window's upper end, is therefore no sign that it's stable. In the other limit, if its carbon can also become graphite with no barrier, which may be too easy, the precursor alone first goes on depositing at 375 °C in rev-vdW-DF2. Only bare C atoms and chains become graphite, so any other fragments can jam the face, and delay that by over 100 K.", "rev-vdW-DF2": 648.0}]}, {"quantity": "the width of the film's window of self-limited growth up to 400 °C, in K (25 for each temperature in it)", "methods_and_checks": ["Our own mean-field simulations of thermal ALD on one face of the film, every 25 °C from 50 to 650 °C, with rate constants from plane-wave DFT: rev-vdW-DF2's structures and vibrations, and each functional's single points. Doses are 10 Pa of the precursor for 2 s and 100 Pa of each co-reactant for 10 s. optB88-vdW is close kin to rev-vdW-DF2, and RPBE has no dispersion, which can give a molecule a false barrier to landing. The model has only the film's own surface and buries free carbon only where a quantity says so, so it can miss the decomposition that ends a real window. It assumes that by-products never return, so that an uphill cycle can run, that a dose of Si or B limits itself, and that just one layer of a compound film can react in a cycle, and mixes freely. It also assumes that H and a co-reactant's own species don't crowd the precursor's, though in DFT's layers they do. Many windows rest on that, so a note gives rev-vdW-DF2's value with shared crowding where it differs. Each cycle has its own list of steps, whose choice can change a carbon-bearing precursor's growth hundreds of times, and decide whether there is any. A full layer can jam, since a step's products need their whole size in it, which can give a false lack of growth. Growth can be very sensitive to those sizes: making one residue 7% smaller cut one cycle's a hundredfold, and giving fragments that differ only in H their own sizes, in place of one, moved some onsets by over 200 K, in several functionals alike. Growth counts as the film's where it's near its composition, the precursor doesn't go on depositing with its residues, and no one foreign solid stays favoured, with over one atom a nm² of its foreign elements on the face, through all the doses (in unlimited growth, the precursor's) of the last cycle, or of most of the last ones where they swing. One usually is after some dose, so a real film may be impure. Growth doesn't count as self-limited where a longer dose of the precursor, or of a co-reactant with Al or Zn, was found to raise the deposit steeply, to several layers. All four functionals put every checked deposition from a halide, a carbonyl or RuO4 too far uphill, by about half of its enthalpy's mean size, so a lack of growth, or etching, may be false even where they agree. This model missed our pass mark against published processes (70% of each outcome right, and temperatures within 50 K, better than guessing their median and 75% in order). So did an earlier version, whose cases guided its changes. It ran at its own doses, on flat faces, and is fitted to no case, but wasn't built blind to any. Growth counted, self-limited or not, at any temperature that the paper tried, unless one foreign solid stayed favoured. The figures are rev-vdW-DF2's. Its new cases are too few for a pass. Of 6 processes that grew the metal, it grew it in 3, but all of those are just old cases with one more dose. In 6 that grew an oxide or a nitride, it grew no metal, but nothing else either. For 7 precursors, its temperatures of decomposition were a mean 219 K from the published ones (42% of the absolute temperature; +162 K with its sign), or 120 K (23%; +40 K) if their carbon can become graphite, against 85 K for guessing their median. Many of the published ones are only upper bounds, and one is disputed. On the old cases, which are no test of the changes, it grew the metal in 19 of the 24 that did (RPBE in 4, and rev-vdW-DF2 in 2 if every adsorbate crowds every other), and wrongly in 3 of the 11 that didn't. It was off by 78 K (16%; +58 K) in 18 lowest reported temperatures of growth, against 47 K for guessing, and by 267 K (50%; +255 K) in 8 of decomposition, or 126 K (24%; +37 K) with graphite, against 86 K. Temperatures outside 50 to 650 °C count as those ends, and without graphite 9 of the 15 precursors didn't decompose below 650 °C. Most of the processes that grew the metal burn the ligands of Ru, Rh or Ir, and none confirms the model's growth from a chloride, or of a silicide or an aluminide. The model also missed our pass mark on published processes for Co, Cu, Ni, Pt, W and four nitrides, with no silicide or aluminide among them. They were listed beforehand, but the model was then changed after runs on closely related cycles, and a few weren't calculated. In rev-vdW-DF2 it grew the metal in 13 of 15 that did (7 if every adsorbate crowds every other, and 4 in RPBE), though two of those were only a Cu precursor's own decomposition. The count stayed at 13 until more of nitrogen's steps were added, which made it 14, but that came after these results had been seen, so the gain is no test. It grew the metal in just 2 of 12 more that had been set aside as poorer tests. It grew a conducting nitride in 2 of 10 that did, and only from 450 °C. Of 28 that gave an oxide, another nitride or nothing, it wrongly grew the conductor in 11 (4 with that crowding), and nothing in 14. With O₂ or O₃ as the only co-reactant, all 12 processes of Co, Cu, Ni and W really gave oxides, but it gave the metal in 7. It was off by a mean 122 K (23% of the absolute temperature; +89 K with its sign) in 11 lowest reported temperatures of growth, most of all on the nitrides, against 79 K for guessing their median. In 11 temperatures of decomposition, many only bounds and none on Cu or Ni, it was off by 264 K (51%; +264 K), or 135 K (26%; +84 K) with graphite, against 66 K. Those figures count as 650 °C the 2 that didn't grow below that, and the 7 that didn't decompose (1 with graphite)."], "members": [{"member": "Co(CH2CHCH2)(CO)3", "note": "Any metal from the precursor by itself grows at this compound face's rates, though it would soon cover the face, so such growth may be false. The precursor's carbon has no sink in the model's main runs, so any that stays shuts the face, and limits the growth by assumption. A lack of deposition by the precursor alone, or a window's upper end, is therefore no sign that it's stable. In the other limit, if its carbon can also become graphite with no barrier, which may be too easy, the precursor alone first goes on depositing at 250 °C in rev-vdW-DF2. Only bare C atoms and chains become graphite, so any other fragments can jam the face, and delay that by over 100 K.", "rev-vdW-DF2": 0.0, "r²SCAN+rVV10": 0.0, "optB88-vdW": 0.0, "RPBE": 0.0}, {"member": "Co(CO)3(NO)", "note": "The precursor's carbon has no sink in the model's main runs, so any that stays shuts the face, and limits the growth by assumption. A lack of deposition by the precursor alone, or a window's upper end, is therefore no sign that it's stable. In the other limit, if its carbon can also become graphite with no barrier, which may be too easy, the precursor alone still stops up to 650 °C in rev-vdW-DF2. Other residues, or fragments that don't reach bare C, can still shut the face, so that is no sign of stability either. Near or below the simulated amounts of N* and O*, DFT's layers rebuild the face or react, so their saturation is unsure, and a real face may go on reacting.", "rev-vdW-DF2": 0.0, "r²SCAN+rVV10": 0.0, "optB88-vdW": 0.0, "RPBE": 0.0}, {"member": "Co(EtCp)2", "note": "Any metal from the precursor by itself grows at this compound face's rates, though it would soon cover the face, so such growth may be false. The precursor's carbon has no sink in the model's main runs, so any that stays shuts the face, and limits the growth by assumption. A lack of deposition by the precursor alone, or a window's upper end, is therefore no sign that it's stable. In the other limit, if its carbon can also become graphite with no barrier, which may be too easy, the precursor alone first goes on depositing at 350 °C in rev-vdW-DF2. Only bare C atoms and chains become graphite, so any other fragments can jam the face, and delay that by over 100 K.", "rev-vdW-DF2": 0.0, "r²SCAN+rVV10": 0.0, "optB88-vdW": 0.0, "RPBE": 0.0}, {"member": "Co(Me-amd)2", "note": "Any metal from the precursor by itself grows at this compound face's rates, though it would soon cover the face, so such growth may be false. As the precursor lands, a ligand already lets go of much of its hold on the metal, so its binding includes that, and its first barriers aren't those of the whole molecule. Whether a search finds such a form is partly chance, and can make similar precursors' binding differ by over 2 eV. The precursor's carbon has no sink in the model's main runs, so any that stays shuts the face, and limits the growth by assumption. A lack of deposition by the precursor alone, or a window's upper end, is therefore no sign that it's stable. In the other limit, if its carbon can also become graphite with no barrier, which may be too easy, the precursor alone first goes on depositing at 250 °C in rev-vdW-DF2. Only bare C atoms and chains become graphite, so any other fragments can jam the face, and delay that by over 100 K. Each functional takes free Co(Me-amd)2 at its own lowest spin, with 1 unpaired electron in rev-vdW-DF2, but 3 in r²SCAN+rVV10. On the face they all began from rev-vdW-DF2's spin, so one that favours another may bind it too weakly, by up to several tenths of an eV.", "rev-vdW-DF2": 0.0, "r²SCAN+rVV10": 0.0, "optB88-vdW": 0.0, "RPBE": 0.0}, {"member": "Co(acac)2", "note": "Any metal from the precursor by itself grows at this compound face's rates, though it would soon cover the face, so such growth may be false. The precursor's carbon has no sink in the model's main runs, so any that stays shuts the face, and limits the growth by assumption. A lack of deposition by the precursor alone, or a window's upper end, is therefore no sign that it's stable. In the other limit, if its carbon can also become graphite with no barrier, which may be too easy, the precursor alone still stops up to 650 °C in rev-vdW-DF2. Other residues, or fragments that don't reach bare C, can still shut the face, so that is no sign of stability either. Each functional takes free Co(acac)2 at its own lowest spin, with 1 unpaired electron in rev-vdW-DF2, but 3 in r²SCAN+rVV10. On the face they all began from rev-vdW-DF2's spin, so one that favours another may bind it too weakly, by up to several tenths of an eV. Near or below the simulated amounts of O*, DFT's layers rebuild the face or react, so their saturation is unsure, and a real face may go on reacting.", "rev-vdW-DF2": 0.0, "r²SCAN+rVV10": 0.0, "optB88-vdW": 0.0, "RPBE": 0.0}, {"member": "Co(acac)3", "note": "Any metal from the precursor by itself grows at this compound face's rates, though it would soon cover the face, so such growth may be false. The precursor's carbon has no sink in the model's main runs, so any that stays shuts the face, and limits the growth by assumption. A lack of deposition by the precursor alone, or a window's upper end, is therefore no sign that it's stable. In the other limit, if its carbon can also become graphite with no barrier, which may be too easy, the precursor alone still stops up to 650 °C in rev-vdW-DF2. Other residues, or fragments that don't reach bare C, can still shut the face, so that is no sign of stability either.", "rev-vdW-DF2": 0.0, "r²SCAN+rVV10": 0.0, "optB88-vdW": 0.0, "RPBE": 0.0}, {"member": "Co(iPr-amd)2", "note": "Any metal from the precursor by itself grows at this compound face's rates, though it would soon cover the face, so such growth may be false. As the precursor lands, a ligand already lets go of much of its hold on the metal, so its binding includes that, and its first barriers aren't those of the whole molecule. Whether a search finds such a form is partly chance, and can make similar precursors' binding differ by over 2 eV. The precursor's carbon has no sink in the model's main runs, so any that stays shuts the face, and limits the growth by assumption. A lack of deposition by the precursor alone, or a window's upper end, is therefore no sign that it's stable. In the other limit, if its carbon can also become graphite with no barrier, which may be too easy, the precursor alone first goes on depositing at 250 °C in rev-vdW-DF2. Only bare C atoms and chains become graphite, so any other fragments can jam the face, and delay that by over 100 K. Each functional takes free Co(iPr-amd)2 at its own lowest spin, with 1 unpaired electron in rev-vdW-DF2, but 3 in r²SCAN+rVV10 and 3 in RPBE. On the face they all began from rev-vdW-DF2's spin, so one that favours another may bind it too weakly, by up to several tenths of an eV. Growth counts as self-limited at 300 to 375 °C in rev-vdW-DF2; 325 to 350 °C in optB88-vdW, though it's unlimited at a lower temperature. Only thresholds tell the two apart, so it may still rise in step with the dose. Near or below the simulated amounts of N*, DFT's layers rebuild the face or react, so their saturation is unsure, and a real face may go on reacting.", "rev-vdW-DF2": 0.0, "r²SCAN+rVV10": 0.0, "optB88-vdW": 0.0, "RPBE": 0.0}, {"member": "Co(iPr-dad)2", "note": "Any metal from the precursor by itself grows at this compound face's rates, though it would soon cover the face, so such growth may be false. The precursor's carbon has no sink in the model's main runs, so any that stays shuts the face, and limits the growth by assumption. A lack of deposition by the precursor alone, or a window's upper end, is therefore no sign that it's stable. In the other limit, if its carbon can also become graphite with no barrier, which may be too easy, the precursor alone still stops up to 650 °C in rev-vdW-DF2. Other residues, or fragments that don't reach bare C, can still shut the face, so that is no sign of stability either.", "rev-vdW-DF2": 0.0, "r²SCAN+rVV10": 0.0, "optB88-vdW": 0.0, "RPBE": 0.0}, {"member": "Co(tmeda)Cl2", "note": "Any metal from the precursor by itself grows at this compound face's rates, though it would soon cover the face, so such growth may be false. As the precursor lands, a ligand already lets go of much of its hold on the metal, so its binding includes that, and its first barriers aren't those of the whole molecule. Whether a search finds such a form is partly chance, and can make similar precursors' binding differ by over 2 eV. The precursor's carbon has no sink in the model's main runs, so any that stays shuts the face, and limits the growth by assumption. A lack of deposition by the precursor alone, or a window's upper end, is therefore no sign that it's stable. In the other limit, if its carbon can also become graphite with no barrier, which may be too easy, the precursor alone first goes on depositing at 450 °C in rev-vdW-DF2. Only bare C atoms and chains become graphite, so any other fragments can jam the face, and delay that by over 100 K. At 500 °C in optB88-vdW the cycles don't settle, but swing, and their mean is given. Such swings need the model's uniform layer, and may not be real. Near or below the simulated amounts of Cl*, DFT's layers rebuild the face or react, so their saturation is unsure, and a real face may go on reacting.", "rev-vdW-DF2": 0.0, "r²SCAN+rVV10": 0.0, "optB88-vdW": 0.0, "RPBE": 0.0}, {"member": "Co2(CO)8", "note": "Any metal from the precursor by itself grows at this compound face's rates, though it would soon cover the face, so such growth may be false. The precursor's carbon has no sink in the model's main runs, so any that stays shuts the face, and limits the growth by assumption. A lack of deposition by the precursor alone, or a window's upper end, is therefore no sign that it's stable. In the other limit, if its carbon can also become graphite with no barrier, which may be too easy, the precursor alone first goes on depositing at 275 °C in rev-vdW-DF2. Only bare C atoms and chains become graphite, so any other fragments can jam the face, and delay that by over 100 K.", "rev-vdW-DF2": 0.0, "r²SCAN+rVV10": 0.0, "optB88-vdW": 0.0, "RPBE": 0.0}, {"member": "CoCl2", "note": "For this halide the functionals may err downhill. rev-vdW-DF2's enthalpy of 1/2 [CoCl2]2(g) → Co(s) + Cl2(g) at 25 °C is 0.99 eV, 40% under ωB97M-V's 1.66 (which uses the metal's measured sublimation), and optB88-vdW's is near it. So their growth, above all by the precursor alone, may be false or begin too cold. Any metal from the precursor by itself grows at this compound face's rates, though it would soon cover the face, so such growth may be false. In rev-vdW-DF2 CoCl2's dose is over 10,000 times its vapour pressure at 50 to 225 °C, so it would probably just condense there. The model doesn't let it, so any growth there may be false. Growth counts as self-limited at 500 °C in optB88-vdW, though it's unlimited at a lower temperature. Only thresholds tell the two apart, so it may still rise in step with the dose. Near or below the simulated amounts of Cl*, DFT's layers rebuild the face or react, so their saturation is unsure, and a real face may go on reacting.", "rev-vdW-DF2": 0.0, "r²SCAN+rVV10": 0.0, "optB88-vdW": 0.0, "RPBE": 0.0}, {"member": "CoCp(CO)2", "note": "Any metal from the precursor by itself grows at this compound face's rates, though it would soon cover the face, so such growth may be false. The precursor's carbon has no sink in the model's main runs, so any that stays shuts the face, and limits the growth by assumption. A lack of deposition by the precursor alone, or a window's upper end, is therefore no sign that it's stable. In the other limit, if its carbon can also become graphite with no barrier, which may be too easy, the precursor alone first goes on depositing at 375 °C in rev-vdW-DF2. Only bare C atoms and chains become graphite, so any other fragments can jam the face, and delay that by over 100 K. ", "rev-vdW-DF2": 0.0, "r²SCAN+rVV10": 0.0, "optB88-vdW": 0.0, "RPBE": 0.0}, {"member": "CoH(PF3)4", "note": "Any metal from the precursor by itself grows at this compound face's rates, though it would soon cover the face, so such growth may be false. Growth counts as self-limited at 425 to 600 °C in optB88-vdW, though it's unlimited at a lower temperature. Only thresholds tell the two apart, so it may still rise in step with the dose.", "rev-vdW-DF2": 0.0, "r²SCAN+rVV10": 0.0, "optB88-vdW": 0.0, "RPBE": 0.0}], "agreement": {"margin": 25.0, "all methods but RPBE": {"on_each_member's_sign": {"agree": 0, "disagree": 0, "too_close_to_tell": 13}, "on_each_pair's_order": {"agree": 0, "disagree": 0, "too_close_to_tell": 78}}, "all methods": {"on_each_member's_sign": {"agree": 0, "disagree": 0, "too_close_to_tell": 13}, "on_each_pair's_order": {"agree": 0, "disagree": 0, "too_close_to_tell": 78}}, "r²SCAN+rVV10 against rev-vdW-DF2": {"on_each_member's_sign": {"agree": 0, "disagree": 0, "too_close_to_tell": 13}, "on_each_pair's_order": {"agree": 0, "disagree": 0, "too_close_to_tell": 78}, "mean_difference": 0.0, "mean_absolute_difference_as_percent_of_the_mean_size": null, "mean_absolute_difference_in_changes_between_members_as_percent_of_their_mean_size": null}, "optB88-vdW against rev-vdW-DF2": {"on_each_member's_sign": {"agree": 0, "disagree": 0, "too_close_to_tell": 13}, "on_each_pair's_order": {"agree": 0, "disagree": 0, "too_close_to_tell": 78}, "mean_difference": 0.0, "mean_absolute_difference_as_percent_of_the_mean_size": null, "mean_absolute_difference_in_changes_between_members_as_percent_of_their_mean_size": null}, "RPBE against rev-vdW-DF2": {"on_each_member's_sign": {"agree": 0, "disagree": 0, "too_close_to_tell": 13}, "on_each_pair's_order": {"agree": 0, "disagree": 0, "too_close_to_tell": 78}, "mean_difference": 0.0, "mean_absolute_difference_as_percent_of_the_mean_size": null, "mean_absolute_difference_in_changes_between_members_as_percent_of_their_mean_size": null}}}]}